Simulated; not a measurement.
{"material": "R-3m NaYS₂(10-14) on F-43m SiGe(110)", "family": "junctions of semiconductors and insulators", "design": {"substrate": "SiGe", "film": "NaYS2", "fit": 1}, "method": "One abrupt interface between two stoichiometric slabs in vacuum, at 0 K, with the film strained to the substrate. Indices are on the axes of each space group's standard setting. Each crystal was relaxed beforehand in r²SCAN+rVV10 in VASP. The learned potential PET-MAD ranked its faces and endings, and with D3 chose the arrangement, and but for magnetic metals and some other magnets set the film's thinning and inner displacements and each slab's far face, which DFT holds as they are. r²SCAN+rVV10 in our DFT code (PAW, 480 eV, dipole correction) relaxed up to 6 Å on each side of the interface, and the same atoms of each slab alone, for up to three pairs of endings. The values are those of the pair with the highest work of separation less the cost of its two cuts, which is the potential's less what the bare slabs gain in DFT. Band edges are those of the unstrained bulk crystals in HSE06, plus any spin–orbit shift from r²SCAN in VASP, lined up by the atoms' potentials in each slab's middle, and followed to the interface along any field there.", "check_against_measurements": {"summary": "The valence offsets were compared with published measurements on 103 pairs, whatever face was measured, and the conduction offsets on 40, many of them derived from measured gaps. They were 0.91 and 0.93 eV off (root mean square). Half of the valence offsets were within 0.38 eV, but 19 missed by over 1 eV, and the worst by 3.9 eV. Sorted afterwards, those with a face that is said to be made neutral by a partly filled plane, or with a warning of a field, did no better than predicting no change, and those with a gap of over 6 eV were about 1.2 eV off. The work and the dipole are unchecked. About a fifth of the library was added after this comparison: most of its magnets, ordered alloys and semimetals, every crystal of over 24 atoms, and those with Pr, Nd or a noble gas.", "properties": {"valence offset": {"bar": "missed, with a mean error in a change of 0.92 eV, against a bar of 0.35 and 1.76 for predicting no change", "least_change_taken_as_resolved": "0.95 eV"}, "conduction offset": {"bar": "missed, with a mean error in a change of 0.70 eV, against a bar of 0.35 and 1.42 for predicting no change", "least_change_taken_as_resolved": "0.95 eV"}}}, "known_limit": "Our DFT code often warns that a k-mesh, which is shifted off Γ, lacks the crystal's symmetry. For 107 bulk crystals with that warning, the HSE06 gaps were within 0.1 eV of VASP's. Its effect on the slabs is untested.", "warnings": ["Nothing tests how far the two crystals would react in time, or whether this interface could be grown. Other faces, endings or oxygen contents can give very different values."], "caution": "Some of these results are doubtful; see the notes after them.", "substrate": {"formula": "SiGe", "space_group": "F-43m", "lattice_lengths_A": [5.53, 5.53, 5.53], "face": "(110)", "cells_in_the_ending": 1, "outer_planes_before_relaxing": "SiGe, SiGe at 2.0 Å", "on_the_relaxed_bare_face": "each element's outermost atom lies at a depth of 0.0 Å for Ge and 0.8 Å for Si", "hse06_gap_eV": 1.01, "r2scan_rvv10_gap_without_spin_orbit_coupling_eV": 0.72, "spin_orbit_coupling_included": true, "bare_ionisation_energy_eV": 5.12, "bare_electron_affinity_eV": 4.11}, "film": {"formula": "NaYS2", "space_group": "R-3m", "lattice_lengths_A": [3.959, 3.959, 19.667], "face": "(10-14)", "cells_in_the_ending": 1, "outer_planes_before_relaxing": "NaYS₂, NaYS₂ at 2.9 Å", "on_the_relaxed_bare_face": "each element's outermost atom lies at a depth of 0.0 Å for S, 0.1 Å for Na and 0.3 Å for Y", "note": "The lattice lengths are the unstrained crystal's, and the bare levels the strained film's.", "hse06_gap_eV": 3.18, "r2scan_rvv10_gap_without_spin_orbit_coupling_eV": 2.63, "spin_orbit_coupling_included": true, "bare_ionisation_energy_eV": 5.76, "bare_electron_affinity_eV": 2.58}, "fit": "2 cells of NaYS₂(10-14) on 3 of SiGe(110), with [1-210] along [1-10], in 64.9 Å² and 134 atoms; the film is strained by +3.8% and −1.2% in the plane and −0.5% along its normal", "values": {"valence_offset_eV": -2.55, "conduction_offset_eV": -0.37, "work_of_separation_J_per_m2": 0.69, "shortest_distance_across_A": 2.32, "interface_dipole_eV": -1.91, "alignment": "staggered (type II), with the lower conduction edge in NaYS₂ and the higher valence edge in SiGe"}, "standard_errors": {}, "definitions": {"valence_offset_eV": "The film's valence edge less the substrate's.", "conduction_offset_eV": "The film's conduction edge less the substrate's.", "work_of_separation_J_per_m2": "The energy to part the interface into two relaxed slabs, with the film still strained.", "shortest_distance_across_A": "The shortest distance between an atom of the substrate and one of the film.", "interface_dipole_eV": "How far joining raises the film's levels against the substrate's, from where a common vacuum level puts them."}, "search": ["the learned potential PET-MAD, with D3's dispersion, relaxed 32 placings, and has a work of separation of 0.80 J/m² for this one", "SiGe ends, before relaxing and in one cell of its face, in SiGe, SiGe at 2.0 Å", "NaYS₂ ends, before relaxing and in one cell of its face, in NaYS₂, NaYS₂ at 2.9 Å", "the far face of SiGe, away from the interface, is capped with hydrogen, which the count of atoms includes"], "other_endings": [], "bonding": "shortest distance across 2.32 Å (S–Si, the film's atom first); contacts within 1.17 times their covalent radii and 0.7 Å of both atoms' shortest: S–Si 3.1 per nm² at 2.32–2.33 Å, Na–Ge 1.5 per nm² at 2.77 Å, Y–Ge 3.1 per nm² at 2.78–3.00 Å", "structure": {"cell_A": [[3.911, 0.0, 0.0], [0.0, 16.591, 0.0], [0.0, 0.0, 56.0]], "symbols": "Ge Si Ge Si Ge Si Ge Si Ge Si Ge Si Ge Si Ge Si Ge Si Ge Si Ge Si Ge Si H H Ge Si Ge Si Ge Si Ge Si Ge Si Ge Si Ge Si Ge Si Ge Si Ge Si Ge Si Ge Si H H Ge Si Ge Si Ge Si Ge Si Ge Si Ge Si Ge Si Ge Si Ge Si Ge Si Ge Si Ge Si H H S Na Y S S Na Y S S Na Y S S Na Y S S Na Y S S Na Y S S Na Y S S Na Y S S Na Y S S Na Y S S Na Y S S Na Y S S Na Y S S Na Y S", "substrate_atoms": 78, "positions_from_the_learned_potential_A": [[1.96, 2.75, 8.07], [0.01, 1.4, 8.06], [0.01, 0.0, 9.99], [1.96, 4.15, 9.99], [1.96, 2.77, 11.95], [0.0, 1.38, 11.95], [0.0, 0.0, 13.9], [1.96, 4.15, 13.9], [1.96, 2.77, 15.86], [0.0, 1.38, 15.86], [0.0, 5.53, 17.81], [1.96, 4.15, 17.81], [1.96, 2.77, 19.77], [0.0, 1.38, 19.77], [0.0, 0.0, 21.72], [1.96, 4.15, 21.72], [1.96, 2.77, 23.68], [0.0, 1.38, 23.68], [3.91, 16.58, 25.63], [1.95, 4.11, 25.68], [1.95, 2.68, 27.63], [3.9, 1.31, 27.62], [3.91, 0.18, 29.7], [1.95, 4.22, 29.48], [1.96, 3.64, 6.82], [0.01, 0.52, 6.85], [1.96, 8.28, 8.07], [0.01, 6.93, 8.06], [0.01, 5.53, 9.99], [1.96, 9.68, 9.99], [1.96, 8.3, 11.95], [0.0, 6.91, 11.95], [0.0, 5.53, 13.9], [1.96, 9.68, 13.9], [1.96, 8.3, 15.86], [0.0, 6.91, 15.86], [0.0, 11.06, 17.81], [1.96, 9.68, 17.81], [1.96, 8.3, 19.77], [0.0, 6.91, 19.77], [0.0, 5.53, 21.72], [1.96, 9.68, 21.72], [1.96, 8.3, 23.68], [0.0, 6.91, 23.68], [3.91, 5.5, 25.61], [1.95, 9.71, 25.6], [1.95, 8.27, 27.52], [3.9, 6.9, 27.53], [3.9, 5.64, 29.5], [1.95, 9.96, 29.15], [1.96, 9.17, 6.82], [0.01, 6.05, 6.85], [1.96, 13.81, 8.07], [0.01, 12.46, 8.06], [0.01, 11.06, 9.99], [1.96, 15.21, 9.99], [1.96, 13.83, 11.95], [0.0, 12.44, 11.95], [0.0, 11.06, 13.9], [1.96, 15.21, 13.9], [1.96, 13.83, 15.86], [0.0, 12.44, 15.86], [0.0, 16.59, 17.81], [1.96, 15.21, 17.81], [1.96, 13.83, 19.77], [0.0, 12.44, 19.77], [0.0, 11.06, 21.72], [1.96, 15.21, 21.72], [1.96, 13.83, 23.68], [0.0, 12.44, 23.68], [3.91, 11.1, 25.65], [1.95, 15.18, 25.69], [1.95, 13.86, 27.74], [3.9, 12.47, 27.63], [3.91, 11.17, 29.67], [1.95, 15.42, 29.66], [1.96, 14.7, 6.82], [0.01, 11.58, 6.85], [1.94, 2.39, 49.18], [3.9, 4.58, 49.08], [3.89, 8.88, 48.91], [1.94, 6.93, 49.02], [3.89, 8.69, 46.28], [1.94, 2.63, 46.31], [1.94, 6.73, 46.3], [3.89, 4.82, 46.22], [1.94, 6.66, 43.53], [3.89, 8.88, 43.48], [3.89, 4.74, 43.48], [1.94, 2.81, 43.43], [3.89, 4.63, 40.74], [1.94, 6.85, 40.68], [1.94, 2.7, 40.68], [3.89, 9.07, 40.63], [1.94, 2.59, 37.94], [3.89, 4.81, 37.88], [3.89, 8.96, 37.88], [1.94, 7.03, 37.83], [3.89, 8.84, 35.2], [1.94, 2.87, 35.18], [1.94, 6.96, 35.15], [3.89, 4.96, 34.99], [1.94, 7.04, 32.46], [3.9, 9.06, 32.31], [3.89, 5.24, 32.27], [1.93, 3.35, 31.59], [1.94, 10.69, 49.18], [3.9, 12.88, 49.08], [3.89, 0.59, 48.91], [1.94, 15.22, 49.02], [3.89, 0.39, 46.28], [1.94, 10.92, 46.31], [1.94, 15.03, 46.3], [3.89, 13.12, 46.22], [1.94, 14.96, 43.53], [3.89, 0.59, 43.48], [3.89, 13.03, 43.48], [1.94, 11.11, 43.43], [3.89, 12.92, 40.74], [1.94, 15.14, 40.68], [1.94, 11.0, 40.68], [3.89, 0.77, 40.63], [1.94, 10.89, 37.94], [3.89, 13.11, 37.88], [3.89, 0.66, 37.88], [1.94, 15.33, 37.83], [3.89, 0.61, 35.02], [1.94, 11.05, 35.23], [1.94, 15.24, 35.06], [3.9, 13.4, 34.98], [1.95, 14.63, 31.79], [3.87, 1.35, 32.21], [3.9, 12.71, 32.26], [1.95, 11.0, 32.62]], "relaxed_positions_A": [[1.96, 2.75, 8.07], [0.01, 1.4, 8.06], [0.01, 0.0, 9.99], [1.96, 4.15, 9.99], [1.96, 2.77, 11.95], [0.0, 1.38, 11.95], [0.0, 0.0, 13.9], [1.96, 4.15, 13.9], [1.96, 2.77, 15.86], [0.0, 1.38, 15.86], [0.0, 5.53, 17.81], [1.96, 4.15, 17.81], [1.96, 2.77, 19.77], [0.0, 1.38, 19.77], [0.0, 0.0, 21.72], [1.96, 4.15, 21.72], [1.96, 2.77, 23.68], [0.0, 1.38, 23.68], [3.91, 16.58, 25.64], [1.95, 4.11, 25.68], [1.95, 2.69, 27.64], [3.91, 1.32, 27.62], [3.91, 0.2, 29.71], [1.95, 4.25, 29.47], [1.96, 3.64, 6.82], [0.01, 0.52, 6.85], [1.96, 8.28, 8.07], [0.01, 6.93, 8.06], [0.01, 5.53, 9.99], [1.96, 9.68, 9.99], [1.96, 8.3, 11.95], [0.0, 6.91, 11.95], [0.0, 5.53, 13.9], [1.96, 9.68, 13.9], [1.96, 8.3, 15.86], [0.0, 6.91, 15.86], [0.0, 11.06, 17.81], [1.96, 9.68, 17.81], [1.96, 8.3, 19.77], [0.0, 6.91, 19.77], [0.0, 5.53, 21.72], [1.96, 9.68, 21.72], [1.96, 8.3, 23.68], [0.0, 6.91, 23.68], [3.91, 5.5, 25.6], [1.95, 9.72, 25.6], [1.95, 8.26, 27.52], [3.91, 6.9, 27.52], [3.9, 5.69, 29.51], [1.95, 10.02, 29.06], [1.96, 9.17, 6.82], [0.01, 6.05, 6.85], [1.96, 13.81, 8.07], [0.01, 12.46, 8.06], [0.01, 11.06, 9.99], [1.96, 15.21, 9.99], [1.96, 13.83, 11.95], [0.0, 12.44, 11.95], [0.0, 11.06, 13.9], [1.96, 15.21, 13.9], [1.96, 13.83, 15.86], [0.0, 12.44, 15.86], [0.0, 16.59, 17.81], [1.96, 15.21, 17.81], [1.96, 13.83, 19.77], [0.0, 12.44, 19.77], [0.0, 11.06, 21.72], [1.96, 15.21, 21.72], [1.96, 13.83, 23.68], [0.0, 12.44, 23.68], [3.91, 11.1, 25.64], [1.95, 15.19, 25.69], [1.95, 13.87, 27.76], [3.91, 12.49, 27.59], [3.91, 11.22, 29.67], [1.95, 15.43, 29.67], [1.96, 14.7, 6.82], [0.01, 11.58, 6.85], [1.94, 2.41, 49.18], [3.9, 4.6, 49.08], [3.9, 8.9, 48.91], [1.95, 6.94, 49.02], [3.9, 8.7, 46.27], [1.94, 2.64, 46.3], [1.94, 6.75, 46.3], [3.9, 4.84, 46.22], [1.94, 6.68, 43.53], [3.9, 8.9, 43.48], [3.9, 4.75, 43.48], [1.94, 2.82, 43.43], [3.9, 4.64, 40.73], [1.94, 6.86, 40.68], [1.94, 2.71, 40.68], [3.9, 9.08, 40.63], [1.94, 2.61, 37.94], [3.9, 4.82, 37.88], [3.9, 8.97, 37.88], [1.94, 7.05, 37.83], [3.9, 8.86, 35.22], [1.94, 2.9, 35.14], [1.94, 6.97, 35.13], [3.9, 4.98, 35.0], [1.94, 7.06, 32.48], [3.9, 9.06, 32.32], [3.9, 5.24, 32.25], [1.94, 3.36, 31.62], [1.94, 10.7, 49.18], [3.9, 12.89, 49.08], [3.9, 0.6, 48.91], [1.95, 15.24, 49.02], [3.9, 0.4, 46.27], [1.94, 10.94, 46.3], [1.94, 15.04, 46.3], [3.9, 13.13, 46.22], [1.94, 14.97, 43.53], [3.9, 0.6, 43.48], [3.9, 13.04, 43.48], [1.94, 11.12, 43.43], [3.9, 12.94, 40.73], [1.94, 15.16, 40.68], [1.94, 11.01, 40.68], [3.9, 0.79, 40.63], [1.94, 10.9, 37.94], [3.9, 13.12, 37.88], [3.9, 0.68, 37.88], [1.94, 15.34, 37.83], [3.9, 0.62, 35.03], [1.94, 11.05, 35.22], [1.94, 15.25, 34.99], [3.9, 13.41, 34.99], [1.95, 14.7, 31.88], [3.89, 1.34, 32.24], [3.9, 12.74, 32.26], [1.95, 11.03, 32.6]], "largest_force_eV_per_A": 0.037}, "notes_on_the_results": {"warnings": ["Alone, the slab of SiGe has states deep in its gap, as a face that isn't fully reconstructed does. Its bare levels, the dipole and the work may therefore be far from a real surface's, and so may the line-up where the crystals hardly bond."]}, "run_times": ["structure search with the learned potential PET-MAD and D3 (134 atoms): 287 s on 16 vCPUs (AMD EPYC).", "r²SCAN+rVV10 potentials and edges of a bulk crystal in our DFT code, 2 runs (2 to 4 atoms): 3 to 6 s each on 16 vCPUs (AMD EPYC).", "HSE06 band edges of a bulk crystal in our DFT code, 2 runs (2 to 4 atoms): 4 to 6 s each on 16 vCPUs (AMD EPYC).", "r²SCAN+rVV10 relaxation of a slab in our DFT code, 3 runs (56 to 134 atoms): 28 to 306 s each on 16 vCPUs (AMD EPYC).", "r²SCAN+rVV10 single point of a slab in our DFT code, 3 runs (56 to 134 atoms): 36 to 206 s each on 16 vCPUs (Intel Xeon)."]}